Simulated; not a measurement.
{"formula": "Pt2RhS4", "space_group": "Imma", "property": "plasma frequency and Fermi velocity", "method": {"name": "r²SCAN", "program": "The DFT code and BoltzTraP2 26.3.1", "known_error": "In our tests on 28 metals, its plasma frequencies missed the measured ones by 13% in the median and were mostly too high, most of all in the magnets Fe and FeSn, at 1.7 and 2.6 times the measured."}, "notes": ["BoltzTraP2 interpolated the bands from 171 irreducible k-points. The sums over the Fermi surface are at 300 K, without spin–orbit coupling. The plasma frequency is Drude's, unscreened. All electrons are taken to have one mean free path λ, which isn't calculated. Correlations that make electrons heavier are left out."], "structure": {"cell": {"a": 7.068, "b": 6.986, "c": 9.932}, "sites": [["Pt", "4c", 0.25, 0.25, 0.25], ["Pt", "4e", 0, 0.25, 0.6221], ["Rh", "4a", 0, 0, 0], ["S", "8h", 0, 0.0172, 0.2388], ["S", "8i", 0.2271, 0.25, 0.0086]], "relaxed_in": "r²SCAN", "starting_structure": "a guess, made by putting other elements into another crystal's structure, and relaxing or resizing it with learned potentials"}, "values": {"plasma_frequency_eV": 2.64, "rms_fermi_velocity_1e5_m_per_s": 2.9, "resistivity_times_mean_free_path_1e-16_ohm_m2": 22.1, "lowest_plasma_frequency_eV": 2.54, "highest_plasma_frequency_eV": 2.74, "resistivity_times_mean_free_path_along_best_axis_1e-16_ohm_m2": 20.3, "resistivity_times_mean_free_path_along_worst_axis_1e-16_ohm_m2": 24.8}, "ground_state": {"method": "r²SCAN", "program": "dft", "energy_above_hull_meV_per_atom": 100, "magnetic_order": "none"}, "notes_on_the_results": {"notes": ["The plasma frequency is 2.74 eV along b, 2.65 along c and 2.54 along a, with a root mean square of 2.64. On their own k-mesh, these sums have 0.56 states per eV and atom at the Fermi level.", "The resistivity times λ is 20.3 × 10⁻¹⁶ Ω m² along b, 21.7 along c and 24.8 along a, with a harmonic mean of 22.1."]}, "run_times": {"this_property": ["r²SCAN single point with band energies, 3 runs (14 atoms, 192 k-points): from 6 s (bands at 58 k-points) to 29 s (bands at 320 k-points) on 16 vCPUs, summing to 48 s.", "BoltzTraP2, band interpolation and Boltzmann transport, 2 runs (14 atoms): 3 s (4 bands, 58 irreducible k-points) and 3 s (5 bands, 171 irreducible k-points) on 4 vCPUs (AMD EPYC).", "Together these used 13 vCPU-minutes."]}}